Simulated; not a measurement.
{"material": "R-3m CuRhO₂(01-12) on Pnnm FeAs₂(101)", "family": "junctions of semiconductors and insulators", "design": {"substrate": "FeAs2", "film": "CuRhO2", "fit": 1}, "method": "One abrupt interface between two stoichiometric slabs in vacuum, at 0 K, with the film strained to the substrate. Indices are on the axes of each space group's standard setting. Each crystal was relaxed beforehand in r²SCAN+rVV10 in VASP. The learned potential PET-MAD ranked its faces and endings, and with D3 chose the arrangement, and but for magnetic metals and some other magnets set the film's thinning and inner displacements and each slab's far face, which DFT holds as they are. r²SCAN+rVV10 in our DFT code (PAW, 480 eV, dipole correction) relaxed up to 6 Å on each side of the interface, and the same atoms of each slab alone, for up to three pairs of endings. The values are those of the pair with the highest work of separation less the cost of its two cuts, which is the potential's less what the bare slabs gain in DFT. Band edges are those of the unstrained bulk crystals in HSE06, plus any spin–orbit shift from r²SCAN in VASP, lined up by the atoms' potentials in each slab's middle, and followed to the interface along any field there.", "check_against_measurements": {"summary": "The valence offsets were compared with published measurements on 103 pairs, whatever face was measured, and the conduction offsets on 40, many of them derived from measured gaps. They were 0.91 and 0.93 eV off (root mean square). Half of the valence offsets were within 0.38 eV, but 19 missed by over 1 eV, and the worst by 3.9 eV. Sorted afterwards, those with a face that is said to be made neutral by a partly filled plane, or with a warning of a field, did no better than predicting no change, and those with a gap of over 6 eV were about 1.2 eV off. The work and the dipole are unchecked. About a fifth of the library was added after this comparison: most of its magnets, ordered alloys and semimetals, every crystal of over 24 atoms, and those with Pr, Nd or a noble gas.", "properties": {"valence offset": {"bar": "missed, with a mean error in a change of 0.92 eV, against a bar of 0.35 and 1.76 for predicting no change", "least_change_taken_as_resolved": "0.95 eV"}, "conduction offset": {"bar": "missed, with a mean error in a change of 0.70 eV, against a bar of 0.35 and 1.42 for predicting no change", "least_change_taken_as_resolved": "0.95 eV"}}}, "known_limit": "Our DFT code often warns that a k-mesh, which is shifted off Γ, lacks the crystal's symmetry. For 107 bulk crystals with that warning, the HSE06 gaps were within 0.1 eV of VASP's. Its effect on the slabs is untested.", "warnings": ["FeAs₂ is taken to have no magnetic order, and so has no spin here, whether or not r²SCAN would give it a moment.", "Nothing tests how far the two crystals would react in time, or whether this interface could be grown. Other faces, endings or oxygen contents can give very different values."], "caution": "Some of these results are doubtful; see the notes after them.", "substrate": {"formula": "FeAs2", "space_group": "Pnnm", "lattice_lengths_A": [5.241, 5.952, 2.864], "face": "(101)", "cells_in_the_ending": 1, "outer_planes_before_relaxing": "As₂, Fe₂ at 0.4 Å, As₂ at 0.9 Å, As₂ at 2.5 Å", "on_the_relaxed_bare_face": "each element's outermost atom lies at a depth of 0.0 Å for As and 0.5 Å for Fe", "hse06_gap_eV": 1.32, "r2scan_rvv10_gap_without_spin_orbit_coupling_eV": 0.52, "spin_orbit_coupling_included": true, "bare_ionisation_energy_eV": 5.38, "bare_electron_affinity_eV": 4.06}, "film": {"formula": "CuRhO2", "space_group": "R-3m", "lattice_lengths_A": [3.072, 3.072, 17.074], "face": "(01-12)", "cells_in_the_ending": 1, "outer_planes_before_relaxing": "O, CuRh at 0.5 Å, O at 1.1 Å, O at 2.5 Å", "on_the_relaxed_bare_face": "each element's outermost atom lies at a depth of 0.0 Å for O, 0.5 Å for Rh and 0.7 Å for Cu", "note": "The lattice lengths are the unstrained crystal's, and the bare levels the strained film's.", "hse06_gap_eV": 2.29, "r2scan_rvv10_gap_without_spin_orbit_coupling_eV": 1.0, "spin_orbit_coupling_included": true, "bare_ionisation_energy_eV": 5.85, "bare_electron_affinity_eV": 3.56}, "fit": "2 cells of CuRhO₂(01-12) on 1 of FeAs₂(101), with [01-1-1] along [010], in 35.5 Å² and 126 atoms; the film is strained by −0.2% and −2.8% in the plane and +1.4% along its normal", "values": {"valence_offset_eV": -0.46, "conduction_offset_eV": 0.51, "work_of_separation_J_per_m2": 2.07, "shortest_distance_across_A": 1.98, "interface_dipole_eV": 0.01, "alignment": "straddling (type I), with the lower conduction edge in FeAs₂ and the higher valence edge in FeAs₂"}, "standard_errors": {}, "definitions": {"valence_offset_eV": "The film's valence edge less the substrate's.", "conduction_offset_eV": "The film's conduction edge less the substrate's.", "work_of_separation_J_per_m2": "The energy to part the interface into two relaxed slabs, with the film still strained.", "shortest_distance_across_A": "The shortest distance between an atom of the substrate and one of the film.", "interface_dipole_eV": "How far joining raises the film's levels against the substrate's, from where a common vacuum level puts them."}, "search": ["the learned potential PET-MAD, with D3's dispersion, relaxed 32 placings, and has a work of separation of 2.10 J/m² for this one", "FeAs₂ ends, before relaxing and in one cell of its face, in As₂, Fe₂ at 0.4 Å, As₂ at 0.9 Å, As₂ at 2.5 Å", "CuRhO₂ ends, before relaxing and in one cell of its face, in O, CuRh at 0.5 Å, O at 1.1 Å, O at 2.5 Å"], "other_endings": [], "bonding": "shortest distance across 1.98 Å (O–Fe, the film's atom first); contacts within 1.17 times their covalent radii and 0.7 Å of both atoms' shortest: O–Fe 2.8 per nm² at 1.98 Å, Rh–As 5.6 per nm² at 2.31–2.57 Å, Rh–Fe 2.8 per nm² at 2.67 Å, Cu–As 2.8 per nm² at 2.79 Å, Cu–Fe 2.8 per nm² at 2.83 Å", "structure": {"cell_A": [[5.952, 0.0, 0.0], [0.0, 5.972, 0.0], [0.0, 0.0, 57.6]], "symbols": "As As Fe Fe As As As As Fe Fe As As As As Fe Fe As As As As Fe Fe As As As As Fe Fe As As As As Fe Fe As As As As Fe Fe As As As As Fe Fe As As As As Fe Fe As As O Cu Rh O O Cu Rh O O Cu Rh O O Cu Rh O O Cu Rh O O Cu Rh O O Cu Rh O O Cu Rh O O Cu Rh O O Cu Rh O O Cu Rh O O Cu Rh O O Cu Rh O O Cu Rh O O Cu Rh O O Cu Rh O O Cu Rh O O Cu Rh O", "substrate_atoms": 54, "positions_from_the_learned_potential_A": [[2.11, 4.21, 6.74], [0.87, 1.22, 6.75], [0.06, 5.09, 7.17], [2.92, 2.1, 7.18], [3.81, 5.94, 7.32], [5.12, 2.96, 7.32], [2.16, 2.83, 9.19], [0.82, 5.81, 9.19], [5.94, 3.64, 9.62], [2.99, 0.65, 9.62], [3.81, 4.5, 10.03], [5.12, 1.51, 10.03], [2.16, 1.44, 11.66], [0.82, 4.43, 11.66], [0.0, 2.27, 12.11], [2.98, 5.25, 12.11], [3.79, 3.09, 12.56], [5.13, 0.1, 12.56], [2.16, 0.07, 14.18], [0.82, 3.06, 14.18], [0.0, 0.89, 14.62], [2.98, 3.88, 14.62], [3.79, 1.71, 15.07], [5.13, 4.7, 15.07], [2.16, 4.67, 16.69], [0.82, 1.68, 16.69], [0.0, 5.49, 17.14], [2.98, 2.51, 17.14], [3.79, 0.34, 17.59], [5.13, 3.33, 17.59], [2.16, 3.3, 19.2], [0.82, 0.31, 19.2], [0.0, 4.12, 19.65], [2.98, 1.13, 19.65], [3.79, 4.94, 20.1], [5.13, 1.95, 20.1], [2.16, 1.92, 21.72], [0.82, 4.91, 21.72], [0.0, 2.75, 22.16], [2.98, 5.73, 22.16], [3.79, 3.57, 22.61], [5.13, 0.58, 22.61], [2.14, 0.55, 24.22], [0.82, 3.53, 24.24], [5.95, 1.37, 24.66], [2.98, 4.39, 24.66], [3.78, 2.19, 25.07], [5.15, 5.21, 25.14], [2.19, 5.06, 26.78], [0.83, 2.13, 26.78], [0.05, 0.01, 27.24], [2.98, 2.93, 27.05], [3.83, 0.88, 27.68], [5.04, 3.75, 27.47], [3.85, 2.49, 50.86], [2.19, 2.49, 50.14], [5.04, 3.99, 50.34], [0.41, 2.49, 49.77], [4.66, 3.99, 48.38], [2.89, 3.99, 47.88], [5.89, 2.5, 47.79], [1.19, 3.99, 47.2], [5.44, 2.5, 45.78], [3.71, 2.49, 45.2], [0.74, 3.99, 45.2], [1.99, 2.5, 44.62], [0.27, 3.99, 43.21], [4.5, 3.99, 42.62], [1.53, 2.5, 42.63], [2.78, 3.99, 42.05], [1.06, 2.5, 40.64], [5.29, 2.49, 40.05], [2.32, 3.99, 40.05], [3.57, 2.5, 39.47], [1.86, 3.99, 38.06], [0.13, 3.99, 37.47], [3.11, 2.5, 37.48], [4.36, 3.99, 36.9], [2.65, 5.49, 35.49], [0.92, 2.49, 34.9], [3.9, 3.99, 34.91], [5.15, 2.5, 34.32], [3.44, 3.99, 32.93], [1.69, 4.0, 32.46], [4.69, 2.49, 32.34], [5.94, 4.0, 31.87], [4.18, 5.43, 30.34], [2.49, 2.48, 29.81], [5.5, 3.96, 29.73], [0.76, 2.44, 29.32], [3.85, 5.48, 50.86], [2.19, 5.48, 50.14], [5.04, 1.0, 50.34], [0.41, 5.48, 49.77], [4.66, 1.0, 48.38], [2.89, 1.0, 47.88], [5.89, 5.48, 47.79], [1.19, 1.0, 47.2], [5.44, 5.49, 45.78], [3.71, 5.48, 45.2], [0.74, 1.01, 45.2], [1.99, 5.48, 44.62], [0.27, 1.01, 43.21], [4.5, 1.0, 42.62], [1.53, 5.49, 42.63], [2.78, 1.0, 42.05], [1.06, 5.49, 40.64], [5.29, 5.48, 40.05], [2.32, 1.01, 40.05], [3.57, 5.48, 39.47], [1.86, 1.01, 38.06], [0.13, 1.0, 37.47], [3.11, 5.49, 37.48], [4.36, 1.0, 36.9], [2.65, 2.5, 35.49], [0.92, 5.48, 34.9], [3.9, 1.01, 34.91], [5.15, 5.48, 34.32], [3.41, 1.0, 32.91], [1.69, 1.0, 32.36], [4.68, 5.48, 32.33], [5.93, 1.0, 31.76], [4.24, 2.5, 30.36], [2.44, 5.5, 29.72], [5.4, 0.97, 29.68], [0.69, 5.53, 29.06]], "relaxed_positions_A": [[2.11, 4.21, 6.74], [0.87, 1.22, 6.75], [0.06, 5.09, 7.17], [2.92, 2.1, 7.18], [3.81, 5.94, 7.32], [5.12, 2.96, 7.32], [2.16, 2.83, 9.19], [0.82, 5.81, 9.19], [5.94, 3.64, 9.62], [2.99, 0.65, 9.62], [3.81, 4.5, 10.03], [5.12, 1.51, 10.03], [2.16, 1.44, 11.66], [0.82, 4.43, 11.66], [0.0, 2.27, 12.11], [2.98, 5.25, 12.11], [3.79, 3.09, 12.56], [5.13, 0.1, 12.56], [2.16, 0.07, 14.18], [0.82, 3.06, 14.18], [0.0, 0.89, 14.62], [2.98, 3.88, 14.62], [3.79, 1.71, 15.07], [5.13, 4.7, 15.07], [2.16, 4.67, 16.69], [0.82, 1.68, 16.69], [0.0, 5.49, 17.14], [2.98, 2.51, 17.14], [3.79, 0.34, 17.59], [5.13, 3.33, 17.59], [2.16, 3.3, 19.2], [0.82, 0.31, 19.2], [0.0, 4.12, 19.65], [2.98, 1.13, 19.65], [3.79, 4.94, 20.1], [5.13, 1.95, 20.1], [2.16, 1.92, 21.72], [0.82, 4.91, 21.72], [0.0, 2.75, 22.16], [2.98, 5.73, 22.16], [3.79, 3.57, 22.61], [5.13, 0.58, 22.61], [2.13, 0.53, 24.21], [0.81, 3.52, 24.25], [5.94, 1.36, 24.67], [2.96, 4.37, 24.68], [3.77, 2.17, 25.07], [5.14, 5.19, 25.16], [2.17, 5.06, 26.76], [0.82, 2.12, 26.79], [0.03, 0.0, 27.26], [2.96, 2.92, 27.06], [3.85, 0.87, 27.68], [5.03, 3.74, 27.5], [3.87, 2.52, 50.87], [2.22, 2.51, 50.16], [5.06, 4.01, 50.36], [0.43, 2.52, 49.78], [4.68, 4.01, 48.4], [2.91, 4.01, 47.89], [5.92, 2.52, 47.8], [1.21, 4.01, 47.22], [5.46, 2.52, 45.8], [3.74, 2.52, 45.21], [0.76, 4.01, 45.22], [2.01, 2.52, 44.64], [0.3, 4.02, 43.22], [4.53, 4.01, 42.64], [1.55, 2.52, 42.64], [2.8, 4.01, 42.06], [1.09, 2.52, 40.65], [5.32, 2.52, 40.06], [2.34, 4.01, 40.07], [3.59, 2.52, 39.49], [1.88, 4.02, 38.08], [0.16, 4.01, 37.49], [3.13, 2.52, 37.5], [4.38, 4.01, 36.91], [2.67, 5.51, 35.5], [0.95, 2.52, 34.92], [3.92, 4.01, 34.92], [5.17, 2.52, 34.34], [3.46, 4.01, 32.95], [1.71, 4.01, 32.47], [4.72, 2.52, 32.36], [5.97, 4.02, 31.88], [4.21, 5.46, 30.35], [2.54, 2.51, 29.83], [5.52, 3.99, 29.74], [0.81, 2.48, 29.41], [3.87, 5.5, 50.87], [2.22, 5.5, 50.16], [5.06, 1.02, 50.36], [0.43, 5.5, 49.78], [4.68, 1.03, 48.4], [2.91, 1.02, 47.89], [5.92, 5.51, 47.8], [1.21, 1.03, 47.22], [5.46, 5.51, 45.8], [3.74, 5.5, 45.21], [0.76, 1.03, 45.22], [2.01, 5.5, 44.64], [0.3, 1.03, 43.22], [4.53, 1.02, 42.64], [1.55, 5.51, 42.64], [2.8, 1.02, 42.06], [1.09, 5.51, 40.65], [5.32, 5.5, 40.06], [2.34, 1.03, 40.07], [3.59, 5.5, 39.49], [1.88, 1.03, 38.08], [0.16, 1.02, 37.49], [3.13, 5.51, 37.5], [4.38, 1.02, 36.91], [2.67, 2.52, 35.5], [0.95, 5.5, 34.92], [3.92, 1.03, 34.92], [5.17, 5.5, 34.34], [3.44, 1.03, 32.92], [1.71, 1.03, 32.35], [4.7, 5.5, 32.35], [5.95, 1.02, 31.75], [4.28, 2.53, 30.38], [2.47, 5.55, 29.75], [5.45, 0.99, 29.69], [0.74, 5.54, 29.07]], "largest_force_eV_per_A": 0.047}, "notes_on_the_results": {"warnings": ["Alone, the slab of FeAs₂ has states deep in its gap, as a face that isn't fully reconstructed does. Its bare levels, the dipole and the work may therefore be far from a real surface's, and so may the line-up where the crystals hardly bond.", "The joined cell has next to no gap in r²SCAN, so the offsets depend on how the states there are filled."]}, "run_times": ["structure search with the learned potential PET-MAD and D3 (126 atoms): 205 s on 16 vCPUs (AMD EPYC).", "r²SCAN+rVV10 potentials and edges of a bulk crystal in our DFT code, 2 runs (4 to 6 atoms): 7 to 11 s each on 16 vCPUs (AMD EPYC).", "HSE06 band edges of a bulk crystal in our DFT code, 2 runs (4 to 6 atoms): 7 to 8 s each on 16 vCPUs (AMD EPYC).", "r²SCAN+rVV10 relaxation of a slab in our DFT code, 3 runs (54 to 126 atoms): 145 to 1,320 s each on 16 vCPUs (Intel Xeon).", "r²SCAN+rVV10 single point of a slab in our DFT code, 3 runs (54 to 126 atoms): 47 to 499 s each on 16 vCPUs (AMD EPYC, Intel Xeon)."]}